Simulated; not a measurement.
{"material": "R3m BaTiO₃(11-20) on Ibam SiSe₂(010)", "family": "junctions of semiconductors and insulators", "design": {"substrate": "SiSe2", "film": "BaTiO3 R3m", "fit": 1}, "method": "One abrupt interface between two stoichiometric slabs in vacuum, at 0 K, with the film strained to the substrate. Indices are on the axes of each space group's standard setting. Each crystal was relaxed beforehand in r²SCAN+rVV10 in VASP. The learned potential PET-MAD ranked its faces and endings, and with D3 chose the arrangement, and but for magnetic metals and some other magnets set the film's thinning and inner displacements and each slab's far face, which DFT holds as they are. r²SCAN+rVV10 in our DFT code (PAW, 480 eV, dipole correction) relaxed up to 6 Å on each side of the interface, and the same atoms of each slab alone, for up to three pairs of endings. The values are those of the pair with the highest work of separation less the cost of its two cuts, which is the potential's less what the bare slabs gain in DFT. Band edges are those of the unstrained bulk crystals in HSE06, plus any spin–orbit shift from r²SCAN in VASP, lined up by the atoms' potentials in each slab's middle, and followed to the interface along any field there.", "check_against_measurements": {"summary": "The valence offsets were compared with published measurements on 103 pairs, whatever face was measured, and the conduction offsets on 40, many of them derived from measured gaps. They were 0.91 and 0.93 eV off (root mean square). Half of the valence offsets were within 0.38 eV, but 19 missed by over 1 eV, and the worst by 3.9 eV. Sorted afterwards, those with a face that is said to be made neutral by a partly filled plane, or with a warning of a field, did no better than predicting no change, and those with a gap of over 6 eV were about 1.2 eV off. The work and the dipole are unchecked. About a fifth of the library was added after this comparison: most of its magnets, ordered alloys and semimetals, every crystal of over 24 atoms, and those with Pr, Nd or a noble gas.", "properties": {"valence offset": {"bar": "missed, with a mean error in a change of 0.92 eV, against a bar of 0.35 and 1.76 for predicting no change", "least_change_taken_as_resolved": "0.95 eV"}, "conduction offset": {"bar": "missed, with a mean error in a change of 0.70 eV, against a bar of 0.35 and 1.42 for predicting no change", "least_change_taken_as_resolved": "0.95 eV"}}}, "known_limit": "Our DFT code often warns that a k-mesh, which is shifted off Γ, lacks the crystal's symmetry. For 107 bulk crystals with that warning, the HSE06 gaps were within 0.1 eV of VASP's. Its effect on the slabs is untested.", "warnings": ["Nothing tests how far the two crystals would react in time, or whether this interface could be grown. Other faces, endings or oxygen contents can give very different values."], "caution": "Some of these results are doubtful; see the notes after them.", "substrate": {"formula": "SiSe2", "space_group": "Ibam", "lattice_lengths_A": [6.008, 9.642, 5.851], "face": "(010)", "cells_in_the_ending": 1, "outer_planes_before_relaxing": "Se₂, Si₂ at 1.2 Å, Se₂ at 2.4 Å", "on_the_relaxed_bare_face": "each element's outermost atom lies at a depth of 0.0 Å for Se and 1.2 Å for Si", "hse06_gap_eV": 2.66, "r2scan_rvv10_gap_without_spin_orbit_coupling_eV": 2.04, "spin_orbit_coupling_included": true, "bare_ionisation_energy_eV": 6.22, "bare_electron_affinity_eV": 3.56}, "film": {"formula": "BaTiO3", "space_group": "R3m", "lattice_lengths_A": [5.654, 5.654, 6.944], "face": "(11-20)", "cells_in_the_ending": 1, "outer_planes_before_relaxing": "O, BaTiO at 1.4 Å, O₂ at 2.8 Å (the cut goes through a plane of O₂, and leaves it partly filled, with O)", "on_the_relaxed_bare_face": "each element's outermost atom lies at a depth of 0.0 Å for O, 1.1 Å for Ba and 1.2 Å for Ti", "note": "The lattice lengths are the unstrained crystal's, and the bare levels the strained film's.", "hse06_gap_eV": 3.67, "r2scan_rvv10_gap_without_spin_orbit_coupling_eV": 2.6, "spin_orbit_coupling_included": true, "bare_ionisation_energy_eV": 6.97, "bare_electron_affinity_eV": 3.31}, "fit": "3 cells of BaTiO₃(11-20) on 2 of SiSe₂(010), with [1-102] along [001], in 70.3 Å² and 153 atoms; the film is strained by +3.3% and +0.1% in the plane and +0.1% along its normal", "values": {"valence_offset_eV": -0.69, "conduction_offset_eV": 0.32, "work_of_separation_J_per_m2": 0.28, "shortest_distance_across_A": 2.83, "interface_dipole_eV": 0.07, "alignment": "straddling (type I), with the lower conduction edge in SiSe₂ and the higher valence edge in SiSe₂"}, "standard_errors": {}, "definitions": {"valence_offset_eV": "The film's valence edge less the substrate's.", "conduction_offset_eV": "The film's conduction edge less the substrate's.", "work_of_separation_J_per_m2": "The energy to part the interface into two relaxed slabs, with the film still strained.", "shortest_distance_across_A": "The shortest distance between an atom of the substrate and one of the film.", "interface_dipole_eV": "How far joining raises the film's levels against the substrate's, from where a common vacuum level puts them."}, "search": ["the learned potential PET-MAD, with D3's dispersion, relaxed 32 placings, and has a work of separation of 0.33 J/m² for this one", "SiSe₂ ends, before relaxing and in one cell of its face, in Se₂, Si₂ at 1.2 Å, Se₂ at 2.4 Å", "BaTiO₃ ends, before relaxing and in one cell of its face, in O, BaTiO at 1.4 Å, O₂ at 2.8 Å (the cut goes through a plane of O₂, and leaves it partly filled, with O)"], "other_endings": [], "bonding": "shortest distance across 2.83 Å (O–Se, the film's atom first); contacts within 1.17 times their covalent radii and 0.7 Å of both atoms' shortest: Ti–Se 1.4 per nm² at 3.19 Å, Ba–Se 1.4 per nm² at 3.60 Å", "structure": {"cell_A": [[5.851, 0.0, 0.0], [0.0, 12.015, 0.0], [0.0, 0.0, 51.84]], "symbols": "Se Se Si Si Se Se Se Se Si Si Se Se Se Se Si Si Se Se Se Se Si Si Se Se Se Se Si Si Se Se Se Se Si Si Se Se Se Se Si Si Se Se Se Se Si Si Se Se O Ba Ti O O O Ba Ti O O O Ba Ti O O O Ba Ti O O O Ba Ti O O O Ba Ti O O O Ba Ti O O O Ba Ti O O O Ba Ti O O O Ba Ti O O O Ba Ti O O O Ba Ti O O O Ba Ti O O O Ba Ti O O O Ba Ti O O O Ba Ti O O O Ba Ti O O O Ba Ti O O O Ba Ti O O O Ba Ti O O O Ba Ti O O", "substrate_atoms": 48, "positions_from_the_learned_potential_A": [[5.85, 4.27, 6.67], [2.92, 1.77, 6.66], [4.39, 3.01, 7.89], [1.46, 3.01, 7.88], [5.85, 1.74, 9.09], [2.92, 4.28, 9.09], [2.93, 1.28, 11.55], [0.0, 4.73, 11.55], [1.46, 0.0, 12.75], [4.39, 0.0, 12.75], [2.93, 4.73, 13.94], [0.0, 1.28, 13.94], [0.0, 4.29, 16.37], [2.93, 1.72, 16.37], [4.39, 3.0, 17.57], [1.46, 3.0, 17.57], [0.0, 1.72, 18.76], [2.93, 4.29, 18.76], [2.25, 1.4, 21.79], [0.44, 4.66, 21.25], [0.83, 11.9, 22.73], [3.7, 11.89, 22.63], [3.38, 4.84, 23.7], [5.14, 0.83, 24.16], [5.85, 10.27, 6.67], [2.92, 7.78, 6.66], [4.39, 9.02, 7.89], [1.46, 9.02, 7.88], [5.85, 7.75, 9.09], [2.92, 10.29, 9.09], [2.93, 7.29, 11.55], [0.0, 10.73, 11.55], [1.46, 6.01, 12.75], [4.39, 6.01, 12.75], [2.93, 10.73, 13.94], [0.0, 7.29, 13.94], [0.0, 10.29, 16.37], [2.93, 7.73, 16.37], [4.39, 9.01, 17.57], [1.46, 9.01, 17.57], [0.0, 7.73, 18.76], [2.93, 10.29, 18.76], [3.3, 7.21, 21.16], [5.24, 10.93, 21.26], [1.85, 6.0, 22.44], [4.81, 5.99, 22.35], [2.29, 10.33, 23.49], [0.37, 7.29, 23.58], [1.73, 0.6, 45.18], [3.15, 2.59, 44.11], [0.48, 0.58, 44.0], [0.04, 2.62, 44.07], [1.56, 0.61, 42.55], [4.4, 0.61, 42.67], [0.19, 2.58, 41.19], [3.23, 0.53, 41.24], [3.05, 2.65, 41.24], [4.46, 0.62, 39.84], [1.54, 0.62, 39.78], [3.14, 2.57, 38.39], [0.3, 0.51, 38.39], [0.13, 2.65, 38.39], [1.54, 0.62, 37.01], [4.46, 0.62, 36.95], [0.21, 2.57, 35.56], [3.22, 0.51, 35.56], [3.05, 2.65, 35.56], [4.46, 0.62, 34.18], [1.54, 0.62, 34.12], [3.14, 2.57, 32.73], [0.3, 0.51, 32.73], [0.13, 2.65, 32.73], [1.55, 0.61, 31.38], [4.5, 0.61, 31.26], [0.21, 2.56, 29.94], [3.25, 0.51, 29.86], [3.07, 2.65, 29.88], [4.41, 0.59, 28.43], [1.57, 0.6, 28.59], [3.17, 2.6, 26.97], [0.49, 0.58, 27.13], [0.06, 2.6, 27.14], [1.75, 0.65, 25.94], [1.73, 4.61, 45.18], [3.15, 6.6, 44.11], [0.48, 4.59, 44.0], [0.04, 6.63, 44.07], [1.56, 4.61, 42.55], [4.4, 4.62, 42.67], [0.19, 6.58, 41.19], [3.23, 4.53, 41.24], [3.05, 6.66, 41.24], [4.46, 4.62, 39.84], [1.54, 4.62, 39.78], [3.14, 6.58, 38.39], [0.3, 4.52, 38.39], [0.13, 6.66, 38.39], [1.54, 4.62, 37.01], [4.46, 4.62, 36.95], [0.21, 6.58, 35.56], [3.22, 4.52, 35.56], [3.05, 6.66, 35.56], [4.46, 4.62, 34.18], [1.54, 4.62, 34.12], [3.14, 6.58, 32.73], [0.3, 4.52, 32.73], [0.13, 6.66, 32.73], [1.55, 4.61, 31.38], [4.5, 4.62, 31.26], [0.22, 6.58, 29.95], [3.25, 4.53, 29.86], [3.07, 6.65, 29.88], [4.42, 4.62, 28.42], [1.59, 4.62, 28.58], [3.16, 6.56, 26.93], [0.44, 4.57, 27.19], [0.06, 6.64, 27.13], [1.59, 4.58, 25.92], [1.73, 8.61, 45.18], [3.15, 10.6, 44.11], [0.48, 8.59, 44.0], [0.04, 10.63, 44.07], [1.56, 8.62, 42.55], [4.4, 8.62, 42.67], [0.19, 10.59, 41.19], [3.23, 8.54, 41.24], [3.05, 10.66, 41.24], [4.46, 8.63, 39.84], [1.54, 8.63, 39.78], [3.14, 10.58, 38.39], [0.3, 8.52, 38.39], [0.13, 10.66, 38.39], [1.54, 8.63, 37.01], [4.46, 8.63, 36.95], [0.21, 10.58, 35.56], [3.22, 8.52, 35.56], [3.05, 10.66, 35.56], [4.46, 8.63, 34.18], [1.54, 8.63, 34.12], [3.14, 10.58, 32.73], [0.3, 8.52, 32.73], [0.13, 10.66, 32.73], [1.55, 8.62, 31.39], [4.5, 8.62, 31.25], [0.21, 10.59, 29.93], [3.25, 8.53, 29.85], [3.06, 10.65, 29.89], [4.4, 8.63, 28.42], [1.57, 8.61, 28.62], [3.2, 10.62, 26.93], [0.49, 8.58, 27.18], [0.11, 10.61, 27.08], [1.76, 8.57, 25.98]], "relaxed_positions_A": [[5.85, 4.27, 6.67], [2.92, 1.77, 6.66], [4.39, 3.01, 7.89], [1.46, 3.01, 7.88], [5.85, 1.74, 9.09], [2.92, 4.28, 9.09], [2.93, 1.28, 11.55], [0.0, 4.73, 11.55], [1.46, 0.0, 12.75], [4.39, 0.0, 12.75], [2.93, 4.73, 13.94], [0.0, 1.28, 13.94], [0.0, 4.29, 16.37], [2.93, 1.72, 16.37], [4.39, 3.0, 17.57], [1.46, 3.0, 17.57], [0.0, 1.72, 18.76], [2.93, 4.29, 18.76], [2.28, 1.41, 21.8], [0.39, 4.66, 21.27], [0.87, 11.9, 22.75], [3.75, 11.9, 22.64], [3.34, 4.87, 23.71], [5.17, 0.84, 24.16], [5.85, 10.27, 6.67], [2.92, 7.78, 6.66], [4.39, 9.02, 7.89], [1.46, 9.02, 7.88], [5.85, 7.75, 9.09], [2.92, 10.29, 9.09], [2.93, 7.29, 11.55], [0.0, 10.73, 11.55], [1.46, 6.01, 12.75], [4.39, 6.01, 12.75], [2.93, 10.73, 13.94], [0.0, 7.29, 13.94], [0.0, 10.29, 16.37], [2.93, 7.73, 16.37], [4.39, 9.01, 17.57], [1.46, 9.01, 17.57], [0.0, 7.73, 18.76], [2.93, 10.29, 18.76], [3.24, 7.22, 21.14], [5.28, 10.94, 21.26], [1.81, 6.01, 22.45], [4.76, 6.02, 22.34], [2.34, 10.33, 23.47], [0.31, 7.34, 23.54], [1.76, 0.6, 45.17], [3.18, 2.59, 44.09], [0.51, 0.58, 43.98], [0.07, 2.62, 44.05], [1.59, 0.6, 42.54], [4.43, 0.61, 42.66], [0.22, 2.57, 41.18], [3.26, 0.52, 41.22], [3.08, 2.64, 41.22], [4.49, 0.61, 39.82], [1.57, 0.61, 39.76], [3.16, 2.57, 38.37], [0.33, 0.51, 38.37], [0.16, 2.65, 38.38], [1.57, 0.61, 36.99], [4.49, 0.61, 36.93], [0.24, 2.57, 35.54], [3.25, 0.51, 35.54], [3.08, 2.65, 35.55], [4.49, 0.61, 34.16], [1.57, 0.61, 34.1], [3.16, 2.57, 32.71], [0.33, 0.51, 32.71], [0.16, 2.65, 32.72], [1.58, 0.6, 31.35], [4.52, 0.61, 31.23], [0.22, 2.56, 29.92], [3.25, 0.51, 29.85], [3.07, 2.64, 29.86], [4.41, 0.58, 28.4], [1.57, 0.6, 28.56], [3.14, 2.6, 26.98], [0.47, 0.59, 27.12], [0.06, 2.57, 27.13], [1.74, 0.64, 25.92], [1.76, 4.6, 45.17], [3.18, 6.59, 44.09], [0.51, 4.58, 43.98], [0.07, 6.62, 44.05], [1.59, 4.61, 42.54], [4.43, 4.61, 42.66], [0.22, 6.58, 41.18], [3.26, 4.53, 41.22], [3.08, 6.65, 41.22], [4.49, 4.62, 39.82], [1.57, 4.62, 39.76], [3.16, 6.57, 38.37], [0.33, 4.51, 38.37], [0.16, 6.65, 38.38], [1.57, 4.62, 36.99], [4.49, 4.62, 36.93], [0.24, 6.57, 35.54], [3.25, 4.51, 35.54], [3.08, 6.65, 35.55], [4.49, 4.62, 34.16], [1.57, 4.62, 34.1], [3.16, 6.57, 32.71], [0.33, 4.51, 32.71], [0.16, 6.65, 32.72], [1.58, 4.61, 31.35], [4.52, 4.61, 31.23], [0.22, 6.58, 29.93], [3.26, 4.52, 29.86], [3.08, 6.63, 29.86], [4.42, 4.6, 28.4], [1.6, 4.61, 28.55], [3.14, 6.56, 26.98], [0.42, 4.59, 27.18], [0.06, 6.62, 27.13], [1.56, 4.57, 25.88], [1.76, 8.61, 45.17], [3.18, 10.6, 44.09], [0.51, 8.59, 43.98], [0.07, 10.63, 44.05], [1.59, 8.61, 42.54], [4.43, 8.62, 42.66], [0.22, 10.58, 41.18], [3.26, 8.53, 41.22], [3.08, 10.65, 41.22], [4.49, 8.62, 39.82], [1.57, 8.62, 39.76], [3.16, 10.58, 38.37], [0.33, 8.52, 38.37], [0.16, 10.66, 38.38], [1.57, 8.62, 36.99], [4.49, 8.62, 36.93], [0.24, 10.58, 35.54], [3.25, 8.52, 35.54], [3.08, 10.66, 35.55], [4.49, 8.62, 34.16], [1.57, 8.62, 34.1], [3.16, 10.58, 32.71], [0.33, 8.52, 32.71], [0.16, 10.66, 32.72], [1.58, 8.61, 31.36], [4.52, 8.61, 31.23], [0.22, 10.59, 29.91], [3.26, 8.53, 29.85], [3.07, 10.64, 29.87], [4.4, 8.62, 28.4], [1.57, 8.61, 28.6], [3.17, 10.61, 26.96], [0.48, 8.59, 27.16], [0.1, 10.59, 27.08], [1.74, 8.56, 25.96]], "largest_force_eV_per_A": 0.045}, "notes_on_the_results": {"warnings": ["The slab of BaTiO₃ carries a field, by which its levels are put 0.12 eV lower at the interface than in its middle. The values are less sure for that.", "In the slab of BaTiO₃, the elements' potentials have shifted from the bulk's by amounts that differ by 0.39 eV, and their mean places its edges.", "BaTiO₃'s bare levels, and so the dipole, are those of its partly filled plane, and may be far from a real surface's. So may the line-up, where the crystals hardly bond."]}, "run_times": ["structure search with the learned potential PET-MAD and D3 (153 atoms): 313 s on 16 vCPUs (AMD EPYC).", "r²SCAN+rVV10 potentials and edges of a bulk crystal in our DFT code, 2 runs (5 to 6 atoms): 6 to 8 s each on 16 vCPUs (AMD EPYC, Intel Xeon).", "HSE06 band edges of a bulk crystal in our DFT code, 2 runs (5 to 6 atoms): 6 to 11 s each on 16 vCPUs (AMD EPYC).", "r²SCAN+rVV10 relaxation of a slab in our DFT code, 3 runs (48 to 153 atoms): 55 to 899 s each on 16 vCPUs (Intel Xeon).", "r²SCAN+rVV10 single point of a slab in our DFT code, 3 runs (48 to 153 atoms): 18 to 373 s each on 16 vCPUs (AMD EPYC, Intel Xeon)."]}